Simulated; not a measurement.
{"property": "local vibrational modes of a defect", "host": "wurtzite ZnO", "formula": "ZnO", "defect": "Mg on a site of Zn paired with an interstitial Li", "symbol": "Mg_Zn–Li_i", "charge": "+1", "space_group_of_the_host": "P6_3mc", "series": ["Local modes of an interstitial Li paired with another defect, in wurtzite ZnO", "Local modes of Mg_Zn–Li_i in wurtzite ZnO, by charge", "Local modes of Mg_Zn–Li_i(+1) across hosts"], "method": "Every value is calculated by DFT, and not measured, in the plane-wave PAW program VASP 6.6.1, and is in the meta-GGA r²SCAN unless it's under another method's name. The cell has 72 sites, on the lattice of r²SCAN in our DFT code, with one mean-value k-point, a cutoff of 500 eV and the PAW files Li_sv_GW, Mg, O_GW_new and Zn_GW. Its charge has a uniform background, and its forces no correction for that. Each run began with a rough one in PBEsol, from neutral atoms, whose mismatch in charge can set off a BRMIX warning there. The form and spin that it starts from were the lowest at this charge in HSE06, in a search of many sites, shapes and spins in our DFT code, on an earlier build, in which this charge is stable for some Fermi levels. That leaves out states whose carrier spreads into the host's bands. Such a search misses a lower form in about 4% of cases. r²SCAN relaxed that start, and moved each light atom (Li#1 and Mg#2) by ±0.02 Å along three axes. The other force constants began as the perfect supercell's in r²SCAN, with guessed springs for new bonds. Those that a local mode needs were then calculated, by further moves along it, until at least 95% of it lay along calculated moves. That analysis is by our own code. To compare methods, the screened hybrid HSE06 and the GGAs PBEsol and RPBE were each set to relax the defect in that cell, and to move it there along the highest of those modes, up to three (only the highest of a degenerate set), allowing for a small change in their shape. All keep that one lattice. Each method's own would change its values. There is no dispersion term, spin–orbit coupling, temperature or zero-point expansion of the lattice.", "lab_check": "For modes of heavier atoms, r²SCAN passed a check against 45 measured lines in semiconductors, with none in an oxide. It found no mode for one. Its harmonic values of the rest were 2.0% off on average and 9% at worst, and its changes between defects in one host were 8% off, with the right sign in 269 of the 270 that were over 3%. HSE06 was about 2% off, and PBEsol and RPBE 3 to 4% too low. Over both H and heavier atoms, 45 isotope shifts were 4.6% off. Most of the measured lines were read in abstracts, reviews and tables, and no mode in a gap of the host's bands was among them.", "known_error": "In 95 defects in oxides, nitrides and other crystals with wide gaps, a cell of about twice this size changed local modes by 0.5% on average and 2.6% at most, but for one that relaxed otherwise. A 2×2×2 k-mesh changed those of about 120 defects by 0.2% on average and 3% at most. Harder PAW files at 950 eV changed 115 defects' modes by 0.5% on average and 7% at most. Moving every atom changed three defects' by at most 0.2%. A mode near a band's edge can count as local in one cell and not in another, and one can be missed if it's weakly localised, above all in a gap, or if it lies mostly on a displaced neighbour. Under 1,000 cm⁻¹ HSE06's values, which come from its forces, are now and then rough. ", "definitions": "A local mode here lies outside the perfect crystal's phonon bands (over 1% above their top, or in a gap and 2.5% clear of them), and has at least 30% of its kinetic energy on the light atoms and their neighbours. The defect's other atoms may have modes of their own, which are given apart, and only where they were calculated and lie over 2% above the bands. The point group is that of the atoms within about 3 Å of the defect, to 0.05 Å. Modes that it makes degenerate are given as one, at their mean, since the cell's shape and its k-points can split them, and can lower the point group too. Wavenumbers are harmonic unless they're called anharmonic, and are for each element's commonest isotope. Whether a mode shows in infrared absorption or Raman scattering isn't calculated. A light atom's force constants and own wavenumbers are with every other atom held, along its three principal axes, and aren't lines of a spectrum. Its quartiles are those of the wavenumbers among which its kinetic energy along that axis is shared once all atoms move. Inside the host's bands these are rough, since they rest mostly on the perfect crystal's force constants, and are no sharp lines. A small v is a vacancy.", "structure_in_r²SCAN": {"shape": "One Li lies between the sites, with 3 O at 1.92 Å and 6 Zn at 2.39 to 2.48 Å. One Mg lies on a 4-fold site of Zn, with 4 O at 1.96 to 2.00 Å. Those two atoms are 3.92 Å apart.", "point_group": "Cs", "atoms_Å": {"Li#1": "0.000 0.000 0.000", "Mg#2": "-3.176 -1.843 1.369", "O#3": "1.538 -0.887 0.734", "O#4": "0.005 1.776 0.738", "O#5": "-1.540 -0.890 0.733", "O#6": "-3.209 -3.710 0.779", "O#7": "-4.813 -0.944 0.770", "O#8": "-3.190 -1.869 3.338", "Zn#9": "0.006 2.008 -1.298", "Zn#10": "-1.732 -1.019 -1.307", "Zn#11": "1.750 -1.023 -1.299", "Zn#12": "0.004 -1.966 1.492", "Zn#13": "-1.698 0.986 1.496", "Zn#14": "1.713 0.986 1.496", "Zn#15": "-3.221 -3.733 3.989", "Zn#16": "-1.625 -4.694 1.413", "Zn#17": "-4.880 0.920 1.411", "Zn#18": "-1.627 -0.933 4.068"}, "largest_force_left_eV/Å": 0.007}, "electrons_in_r²SCAN": {"net_spin_μB": 0, "least_gap_within_one_spin_at_the_k_point_eV": 2.35, "energies_of_other_net_spins_above_it_unrelaxed_eV": {"2 μB": 2.32}}, "top_of_the_host's_phonon_bands_in_r²SCAN": "584 cm⁻¹, from the force constants of a perfect cell of 140 sites. Those lack the long-range field of the longest longitudinal optical waves, which may lie higher, or in a gap. Without that field a gap among the optical bands can also close, and a mode in it then isn't listed.", "local_modes": [{"r²SCAN_wavenumber_cm⁻¹": 595, "degeneracy": 1, "lies": "2% above the host's phonon bands, but so near them that the longest longitudinal optical waves, which the cell lacks, may reach it", "shares_of_its_kinetic_energy": {"Li#1": 0.34, "O#5": 0.07, "O#4": 0.05, "O#7": 0.03, "O#3": 0.02, "O#6": 0.02}, "moves_for_a_longest_of_1": {"Li#1": "0.68 0.73 0.04", "O#3": "-0.15 -0.09 -0.01", "O#4": "-0.11 -0.23 -0.03", "O#5": "-0.23 -0.20 0.03", "O#6": "0.10 0.13 0.03", "O#7": "0.18 -0.03 0.04", "O#8": "0.06 0.01 -0.10", "Zn#9": "0.02 -0.03 0.04", "Zn#10": "-0.04 -0.02 -0.05"}, "changes_of_bonds_with_those_moves": {"Li#1–O#3": -0.3, "Li#1–O#4": -0.93, "Li#1–O#5": 1.16, "Li#1–Zn#9": -0.64, "Li#1–Zn#10": 0.89, "Li#1–Zn#11": -0.17, "Li#1–Zn#12": 0.58, "Li#1–Zn#13": 0.15, "Li#1–Zn#14": -0.82, "Mg#2–O#6": -0.14, "Mg#2–O#7": -0.21, "Mg#2–O#5": -0.26}, "direction_of_Li#1's_move": "88° from the c axis", "isotopes_in_r²SCAN": [{"change": "⁶Li in place of ⁷Li at Li#1", "wavenumber_cm⁻¹": 616, "shift_cm⁻¹": 21.1}], "by_method_cm⁻¹": {"r²SCAN": 595, "HSE06": 607, "PBEsol": 576, "RPBE": 583}, "methods'_range_as_%_of_their_mean": 5.3}, {"r²SCAN_wavenumber_cm⁻¹": 592, "degeneracy": 1, "lies": "1% above the host's phonon bands, but so near them that the longest longitudinal optical waves, which the cell lacks, may reach it", "shares_of_its_kinetic_energy": {"Li#1": 0.27, "O#3": 0.05, "O#4": 0.04, "O#5": 0.03}, "moves_for_a_longest_of_1": {"Li#1": "-0.71 0.70 0.05", "O#3": "0.22 -0.18 0.03", "O#4": "0.11 -0.22 -0.03", "O#5": "0.19 -0.08 -0.02", "O#7": "-0.07 0.01 -0.07", "O#8": "0.04 0.00 0.04", "Zn#9": "-0.03 -0.06 0.05", "Zn#11": "0.06 -0.03 -0.06"}, "changes_of_bonds_with_those_moves": {"Li#1–O#3": 1.15, "Li#1–O#4": -0.88, "Li#1–O#5": -0.39, "Li#1–Zn#9": -0.64, "Li#1–Zn#10": -0.21, "Li#1–Zn#11": 0.93, "Li#1–Zn#12": 0.55, "Li#1–Zn#13": -0.84, "Li#1–Zn#14": 0.19, "Mg#2–O#5": 0.14}, "direction_of_Li#1's_move": "87° from the c axis", "isotopes_in_r²SCAN": [{"change": "⁶Li in place of ⁷Li at Li#1", "wavenumber_cm⁻¹": 610, "shift_cm⁻¹": 18.0}], "by_method_cm⁻¹": {"r²SCAN": 592, "HSE06": 605, "PBEsol": 574, "RPBE": 585}, "methods'_range_as_%_of_their_mean": 5.2}, {"r²SCAN_wavenumber_cm⁻¹": 313, "degeneracy": 1, "lies": "in the gap between the host's phonon bands, from 269 to 379 cm⁻¹", "shares_of_its_kinetic_energy": {"Mg#2": 0.39, "O#6": 0.1, "Zn#16": 0.09, "O#7": 0.08, "Zn#17": 0.07}, "moves_for_a_longest_of_1": {"Li#1": "0.00 0.05 0.01", "Mg#2": "-0.46 0.89 0.07", "O#3": "-0.04 0.04 0.01", "O#4": "0.03 0.04 0.02", "O#5": "-0.08 0.20 0.00", "O#6": "-0.05 0.57 0.17", "O#7": "-0.43 0.32 -0.13", "O#8": "-0.05 0.08 0.04", "Zn#12": "0.07 -0.02 0.03", "Zn#13": "-0.01 -0.09 -0.02", "Zn#15": "0.00 -0.04 0.06", "Zn#16": "0.19 -0.21 0.05", "Zn#17": "0.07 -0.25 -0.05"}, "changes_of_bonds_with_those_moves": {"Mg#2–O#6": 0.26, "Mg#2–O#7": -0.22}, "direction_of_Mg#2's_move": "86° from the c axis", "isotopes_in_r²SCAN": [{"change": "²⁶Mg in place of ²⁴Mg at Mg#2", "wavenumber_cm⁻¹": 308, "shift_cm⁻¹": -5.0}], "by_method_cm⁻¹": {"r²SCAN": 313, "HSE06": 318, "PBEsol": 303, "RPBE": 310}, "methods'_range_as_%_of_their_mean": 4.9}, {"r²SCAN_wavenumber_cm⁻¹": 309, "degeneracy": 1, "lies": "in the gap between the host's phonon bands, from 269 to 379 cm⁻¹", "shares_of_its_kinetic_energy": {"Mg#2": 0.39, "Zn#18": 0.09, "O#8": 0.09, "Zn#15": 0.06, "O#7": 0.04, "O#6": 0.03, "O#5": 0.02}, "moves_for_a_longest_of_1": {"Li#1": "-0.12 -0.06 -0.08", "Mg#2": "-0.45 -0.16 -0.88", "O#3": "-0.04 0.00 -0.03", "O#4": "-0.03 -0.04 -0.03", "O#5": "-0.18 -0.09 -0.20", "O#6": "-0.05 -0.26 -0.18", "O#7": "-0.33 0.14 -0.20", "O#8": "-0.02 0.03 -0.59", "Zn#10": "-0.03 -0.02 0.06", "Zn#12": "0.08 -0.02 0.01", "Zn#13": "0.01 0.07 0.01", "Zn#15": "-0.01 -0.22 0.12", "Zn#16": "-0.04 0.04 -0.02", "Zn#17": "0.02 -0.09 -0.03", "Zn#18": "0.21 0.12 0.17"}, "changes_of_bonds_with_those_moves": {"Li#1–Zn#10": -0.15, "Li#1–Zn#14": 0.16, "Mg#2–O#6": -0.12, "Mg#2–O#7": -0.17, "Mg#2–O#8": 0.29}, "direction_of_Mg#2's_move": "29° from the c axis", "isotopes_in_r²SCAN": [{"change": "²⁶Mg in place of ²⁴Mg at Mg#2", "wavenumber_cm⁻¹": 304, "shift_cm⁻¹": -4.8}]}, {"r²SCAN_wavenumber_cm⁻¹": 298, "degeneracy": 1, "lies": "in the gap between the host's phonon bands, from 269 to 379 cm⁻¹", "shares_of_its_kinetic_energy": {"Mg#2": 0.36, "O#5": 0.17, "Zn#15": 0.04, "Zn#10": 0.04, "Li#1": 0.03, "Zn#12": 0.03, "Zn#13": 0.03}, "moves_for_a_longest_of_1": {"Li#1": "0.43 0.22 -0.21", "Mg#2": "0.79 0.43 -0.44", "O#3": "0.11 -0.03 0.02", "O#4": "0.03 0.07 0.03", "O#5": "0.66 0.37 -0.33", "O#6": "0.07 0.16 -0.01", "O#7": "0.20 -0.03 -0.01", "O#8": "0.08 0.05 -0.26", "Zn#9": "0.08 -0.06 0.01", "Zn#10": "-0.13 -0.08 0.11", "Zn#11": "0.00 0.09 0.00", "Zn#12": "-0.16 -0.06 0.03", "Zn#13": "-0.11 -0.10 0.05", "Zn#14": "0.02 0.03 -0.07", "Zn#15": "-0.01 -0.18 0.12", "Zn#16": "0.09 0.00 0.01", "Zn#17": "0.03 0.09 0.01", "Zn#18": "0.08 0.05 -0.02"}, "changes_of_bonds_with_those_moves": {"Li#1–O#5": -0.3, "Li#1–Zn#9": -0.36, "Li#1–Zn#10": 0.35, "Li#1–Zn#11": -0.37, "Li#1–Zn#12": 0.37, "Li#1–Zn#13": 0.4, "Li#1–Zn#14": -0.27, "Mg#2–O#6": 0.14, "Mg#2–O#7": 0.15, "Mg#2–O#8": 0.19, "Mg#2–O#5": -0.16}, "direction_of_Mg#2's_move": "64° from the c axis", "isotopes_in_r²SCAN": [{"change": "⁶Li in place of ⁷Li at Li#1", "wavenumber_cm⁻¹": 299, "shift_cm⁻¹": 0.6}, {"change": "²⁶Mg in place of ²⁴Mg at Mg#2", "wavenumber_cm⁻¹": 294, "shift_cm⁻¹": -4.3}, {"change": "¹⁸O in place of ¹⁶O at O#5", "wavenumber_cm⁻¹": 295, "shift_cm⁻¹": -3.1}]}], "light_atoms_in_r²SCAN": [{"atom": "Li#1", "neighbours_Å": {"O#3": 1.921, "O#4": 1.923, "O#5": 1.924, "Zn#9": 2.391, "Zn#10": 2.397, "Zn#11": 2.408, "Zn#12": 2.468, "Zn#13": 2.468, "Zn#14": 2.479}, "principal_axes": [{"axis": "-0.33 -0.94 -0.10", "force_constant_eV/Å²": 6.76, "own_wavenumber_cm⁻¹": 512, "quartiles_cm⁻¹": [440, 530, 590]}, {"axis": "-0.94 0.32 0.06", "force_constant_eV/Å²": 6.57, "own_wavenumber_cm⁻¹": 505, "quartiles_cm⁻¹": [450, 520, 590]}, {"axis": "0.03 -0.11 0.99", "force_constant_eV/Å²": 4.58, "own_wavenumber_cm⁻¹": 422, "quartiles_cm⁻¹": [420, 420, 430]}]}, {"atom": "Mg#2", "neighbours_Å": {"O#6": 1.959, "O#7": 1.961, "O#8": 1.969, "O#5": 1.997}, "principal_axes": [{"axis": "-0.45 0.89 0.00", "force_constant_eV/Å²": 13.9, "own_wavenumber_cm⁻¹": 397, "quartiles_cm⁻¹": [310, 310, 530]}, {"axis": "-0.72 -0.36 -0.60", "force_constant_eV/Å²": 13.2, "own_wavenumber_cm⁻¹": 386, "quartiles_cm⁻¹": [300, 310, 510]}, {"axis": "0.53 0.27 -0.80", "force_constant_eV/Å²": 12.4, "own_wavenumber_cm⁻¹": 375, "quartiles_cm⁻¹": [300, 300, 480]}]}], "bonds_by_method_Å": {"mean from Li#1 to O#3, O#4 and O#5": {"r²SCAN": 1.922, "HSE06": 1.911, "PBEsol": 1.925, "RPBE": 1.949}, "mean from Mg#2 to O#6, O#7, O#8 and O#5": {"r²SCAN": 1.971, "HSE06": 1.971, "PBEsol": 1.981, "RPBE": 1.962}}, "host_crystal": {"primitive_cell_Å": ["3.2354 0.0000 0.0000", "-1.6177 2.8020 0.0000", "0.0000 0.0000 5.2115"], "supercell_matrices": {"72 sites": [[-1, -3, -1], [1, 3, -1], [3, 0, -1]]}}, "run_times": ["r²SCAN relaxation, force constants and local modes, in VASP, in the small cell (73 atoms): 13,122 s on 16 vCPUs (Intel Xeon).", "HSE06 relaxation and displacements, in VASP, in the small cell (73 atoms): 4,232 s on 32 vCPUs (AMD EPYC).", "PBEsol relaxation and displacements, in VASP, in the small cell (73 atoms): 869 s on 16 vCPUs (Intel Xeon).", "RPBE relaxation and displacements, in VASP, in the small cell (73 atoms): 870 s on 16 vCPUs (Intel Xeon).", "r²SCAN single point at another spin, in VASP, in the small cell (73 atoms): 325 s on 16 vCPUs (Intel Xeon)."]}